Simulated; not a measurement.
{"formula": "Ti10VSb5", "space_group": "I422", "property": "magnetic ground state among collinear orders", "method": {"name": "r²SCAN", "program": "dft", "known_error": "On metals of V to Ni other than oxides and halides in our tests, it told rightly whether a magnet has a net moment or is an antiferromagnet in 82 of 96, made strong magnets' net moments 14% too large on average, and gave moments to 13 of 22 that have no magnetic order. Its competing phases and elements may have used any of our builds. Put on one zero, their energies agreed within 0.13 meV per atom in nine of ten, but about one magnetic run in fifty ended in another state."}, "notes": ["The moments are spins alone, and a site's is that within a sphere whose radius is about 0.4 of its atom's shortest bond.", "A label such as Ti1 counts that element's sites, in the structure's order.", "The values with spin–orbit coupling rest on a further run, with no atom moved and the spins started along c. All the others leave it out.", "Plain r²SCAN's moments in the antiferromagnetic metals that we tested were about right where the measured ones are large, but 1 to 2 μB too high where those are about 2 μB or less. Plain r²SCAN also gives moments, small or large, to many metals that have no magnetic order."], "caution": "Some of these results are doubtful; see the notes after them.", "values": {"magnetic_order": "antiferromagnetic", "kind_of_order_is_decided_in_this_method": true, "net_moment_μB_per_formula_unit": 0.0, "site_moments_μB": {"Ti1": [0.11, -0.11, 0.0], "Ti2": [0.24, -0.24, 0.21, -0.21, 0.07, -0.07], "V": [1.15, -1.15]}, "with_spin_orbit": {"sizes_of_spin_moments_μB": {"Ti": {"from": 0.0, "to": 0.24}, "V": 1.14}}, "without_it_on_the_same_k_points": {"sizes_of_spin_moments_μB": {"Ti": {"from": 0.0, "to": 0.24}, "V": 1.14}}, "list_of_orders": [{"order": "the ground state's order (spins opposed in all of the V–V pairs at 5.28 Å and half at 7.87 Å)", "energy_meV_per_magnetic_atom": -22}, {"order": "spins opposed in none of the V–V pairs at 5.28 Å and all at 7.87 Å (0.6 μB on V)", "energy_meV_per_magnetic_atom": -1.3}, {"order": "no moments", "energy_meV_per_magnetic_atom": -0.1}, {"order": "parallel spins (0.2 μB on V)", "energy_meV_per_magnetic_atom": 0}]}, "structure": {"cell": {"a": 10.499, "c": 5.284}, "sites": [["Ti", "4c", 0, 0.5, 0], ["Ti", "16k", 0.076, 0.2188, 0.2347], ["V", "2a", 0, 0, 0], ["Sb", "2b", 0, 0, 0.5], ["Sb", "8j", 0.1629, 0.6629, 0.25]], "relaxed_in": "r²SCAN", "starting_structure": "a guess, made by putting other elements into another crystal's structure, and relaxing or resizing it with learned potentials"}, "ground_state": {"method": "r²SCAN", "program": "dft", "energy_above_hull_meV_per_atom": 3}, "notes_on_the_results": {"notes": ["By their coarse meshes of k-points, the list's energies can be several meV off.", "Spins are opposed in all of the V–V pairs at 5.28 Å. The spins form alternating (101) layers, 4.7 Å apart.", "This is the lowest state found from six collinear starts. The list's distances and energies, per V, are from rougher runs with fewer k-points, on the structure relaxed from parallel spins. With the two compared states relaxed and with the full k-points, this state lies 23 meV per V below parallel spins."]}}